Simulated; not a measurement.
{"material": "P6/mmm LaGa₂(0001) on R-3c Ga₂O₃(0001)", "family": "metals on semiconductors and insulators", "design": {"substrate": "Ga2O3 R-3c", "film": "LaGa2", "fit": 1}, "method": "One abrupt interface between two stoichiometric slabs in vacuum, at 0 K, with the film strained to the substrate. Indices are on the axes of each space group's standard setting. Each crystal was relaxed beforehand in r²SCAN+rVV10 in VASP. The learned potential PET-MAD ranked its faces and endings, and with D3 chose the arrangement, and but for magnetic metals and some other magnets set the film's thinning and inner displacements and each slab's far face, which DFT holds as they are. r²SCAN+rVV10 in our DFT code (PAW, 480 eV, dipole correction) relaxed up to 6 Å on each side of the interface, and the same atoms of each slab alone, for up to three pairs of endings. The values are those of the pair with the highest work of separation less the cost of its two cuts, which is the potential's less what the bare slabs gain in DFT. Band edges are those of the unstrained bulk crystals in HSE06, plus any spin–orbit shift from r²SCAN in VASP, lined up by the atoms' potentials in each slab's middle, and followed to the interface along any field there.", "check_against_measurements": {"summary": "The barriers were compared with published measurements on 249 pairs, whatever face was measured and with a pair's two barriers related by its measured gap, and were 0.45 eV off for electrons and 0.53 for holes (root mean square), with the largest misses on wide gaps. Their differences between two substrates under one metal beat predicting none, though for electrons only narrowly without the gaps of over 5 eV, but those between two metals on one substrate didn't: they were 0.44 eV off against 0.38, though 70% of those measured at 0.2 eV or more had the right sign. The works were compared with those of 62 pairs, mostly from liquid drops on ceramics or glass and then raised by 28% (the median by which the solid metals' calculated surface energies exceed their liquids' measured surface tensions), and were 0.76 J/m² too high on average, most of all on nitrides, SiC and diamond, and their differences were worse than predicting none (1.04 against 0.54 J/m²). The dipole is unchecked. Where two metals' barriers were calculated to differ by 0.65 eV or more, the measured difference was typically a third of that, so a ranking of metals is the calculation's, and may not hold in real contacts. The 25 electron barriers that were calculated at 0.6 eV or less, with 1.5 eV or more for holes, were 0.5 eV too low on average. About a fifth of the library was added after this comparison: most of its magnets, ordered alloys and semimetals, every crystal of over 24 atoms, and those with Pr, Nd or a noble gas. Eleven electron barriers with those metals, seven of them Cr's, were then 0.77 eV off, or 0.43 without Cr on BN, which was 2.2 eV too low. Three more were stopped unfinished.", "properties": {"electron barrier": {"bar": "missed, with an error in a change of substrate of 0.63 eV, against a bar of 0.40 and 1.31 for predicting no change", "least_change_taken_as_resolved": "0.65 eV"}, "hole barrier": {"bar": "missed, with an error in a change of substrate of 0.80 eV, against a bar of 0.40 and 1.71 for predicting no change", "least_change_taken_as_resolved": "0.8 eV"}}, "failed": {"a barrier's change between two metals on one substrate": "an error of 0.44 eV, against a bar of 0.40 and 0.38 for predicting no change", "work of separation": "an error in a change of 1.04 J/m², against a bar of 0.45 and 0.54 for predicting no change"}}, "known_limit": "Against measurements of liquid metals on crystals with a gap, this method's works of separation did worse than predicting no change. They are those of ideal, clean faces, and can be many times the measured ones, above all on diamond, SiC and nitrides. Our DFT code often warns that a k-mesh, which is shifted off Γ, lacks the crystal's symmetry. For 107 bulk crystals with that warning, the HSE06 gaps were within 0.1 eV of VASP's. Its effect on the slabs is untested.", "warnings": ["Nothing tests how far the two crystals would react in time, or whether this interface could be grown. Other faces, endings or oxygen contents can give very different values."], "caution": "Some of these results are doubtful; see the notes after them.", "substrate": {"formula": "Ga2O3", "space_group": "R-3c", "lattice_lengths_A": [4.985, 4.985, 13.421], "face": "(0001)", "cells_in_the_ending": 1, "outer_planes_before_relaxing": "Ga, O₃ at 0.8 Å, Ga at 1.6 Å, Ga at 2.2 Å", "on_the_relaxed_bare_face": "each element's outermost atom lies at a depth of 0.0 Å for Ga and 0.1 Å for O", "hse06_gap_eV": 4.63, "r2scan_rvv10_gap_without_spin_orbit_coupling_eV": 3.53, "spin_orbit_coupling_included": true, "bare_ionisation_energy_eV": 7.95, "bare_electron_affinity_eV": 3.31}, "film": {"formula": "LaGa2", "space_group": "P6/mmm", "lattice_lengths_A": [4.283, 4.283, 4.457], "face": "(0001)", "cells_in_the_ending": 1, "outer_planes_before_relaxing": "La, Ga₂ at 2.2 Å", "on_the_relaxed_bare_face": "each element's outermost atom lies at a depth of 0.0 Å for La and 2.0 Å for Ga", "note": "The lattice lengths are the unstrained crystal's, and the bare levels the strained film's.", "bare_work_function_eV": 3.42}, "fit": "4 cells of LaGa₂(0001) on 3 of Ga₂O₃(0001), with [2-1-10] along [10-10], in 64.6 Å² and 156 atoms; the film is strained by +0.8% and +0.8% in the plane and −0.9% along its normal", "values": {"electron_barrier_eV": -0.03, "hole_barrier_eV": 4.67, "work_of_separation_J_per_m2": 2.39, "shortest_distance_across_A": 2.55, "interface_dipole_eV": 0.14}, "standard_errors": {"electron_barrier_eV": 0.2, "hole_barrier_eV": 0.2, "interface_dipole_eV": 0.2}, "definitions": {"electron_barrier_eV": "The substrate's conduction edge less the Fermi level.", "hole_barrier_eV": "The Fermi level less the substrate's valence edge.", "work_of_separation_J_per_m2": "The energy to part the interface into two relaxed slabs, with the film still strained.", "shortest_distance_across_A": "The shortest distance between an atom of the substrate and one of the film.", "interface_dipole_eV": "How far joining raises the film's levels against the substrate's, from where a common vacuum level puts them.", "standard_errors": "Rough allowances for tied endings, a field in a slab, charge in r²SCAN's bands or a semimetal's gap on the k-mesh. They aren't statistical, and leave out the method's own error."}, "search": ["the learned potential PET-MAD, with D3's dispersion, relaxed 32 placings of 2 pairs of endings, and has a work of separation of 2.61 J/m² for this one", "Ga₂O₃ ends, before relaxing and in one cell of its face, in Ga, O₃ at 0.8 Å, Ga at 1.6 Å, Ga at 2.2 Å", "LaGa₂ ends, before relaxing and in one cell of its face, in La, Ga₂ at 2.2 Å"], "other_endings": ["in the same DFT with LaGa₂ ending in Ga₂, La at 2.2 Å, which ranks 1.19 J/m² behind: electron barrier 1.09 eV, hole barrier 3.55 eV, dipole −0.10 eV and work of separation 1.22 J/m², with a bare work function of 4.30 eV for LaGa₂ and Ga–O nearest across (its joined cell's furthest atom, of Ga, moved 0.73 Å)"], "bonding": "shortest distance across 2.55 Å (La–O, the film's atom first); contacts within 1.17 times their covalent radii and 0.7 Å of both atoms' shortest: La–O 10.8 per nm² at 2.55–3.12 Å, La–Ga 10.8 per nm² at 2.96–3.14 Å", "structure": {"cell_A": [[0.0, 8.635, 0.0], [-7.478, -4.318, 0.0], [0.0, 0.0, 43.2]], "symbols": "Ga O O O Ga Ga O O O Ga Ga O O O Ga Ga O O O Ga Ga O O O Ga Ga O O O Ga Ga O O O Ga Ga O O O Ga Ga O O O Ga Ga O O O Ga Ga O O O Ga Ga O O O Ga Ga O O O Ga Ga O O O Ga Ga O O O Ga Ga O O O Ga Ga O O O Ga Ga O O O Ga Ga O O O Ga Ga O O O Ga Ga O O O Ga Ga O O O Ga Ga O O O Ga Ga O O O Ga Ga Ga La Ga Ga La Ga Ga La Ga Ga La Ga Ga La Ga Ga La Ga Ga La Ga Ga La Ga Ga La Ga Ga La Ga Ga La Ga Ga La", "substrate_atoms": 120, "positions_from_the_learned_potential_A": [[-4.99, 2.88, 7.26], [-3.22, 2.94, 7.4], [-5.92, 4.38, 7.4], [-0.83, 1.32, 7.4], [-2.49, 1.44, 8.29], [-2.49, 4.32, 8.64], [-1.73, 2.78, 9.64], [-4.03, 1.43, 9.64], [-1.72, 0.11, 9.64], [-4.99, 2.88, 10.49], [-2.49, 1.44, 11.06], [-5.74, 1.57, 11.89], [-3.47, 2.88, 11.89], [-5.74, 4.19, 11.89], [-2.49, 4.32, 12.71], [-4.99, 2.88, 13.3], [-4.23, 1.31, 14.13], [-4.01, 4.32, 14.13], [-1.74, 3.01, 14.13], [-2.49, 1.44, 14.95], [-2.49, 4.32, 15.54], [-3.25, 0.13, 16.36], [-0.98, 1.44, 16.36], [-3.25, 2.75, 16.36], [-4.99, 2.88, 17.19], [-2.49, 1.44, 17.77], [-4.19, 4.19, 18.63], [-6.52, 2.92, 18.63], [-4.25, 1.54, 18.63], [-2.45, 4.37, 19.43], [-4.99, 2.89, 19.84], [-3.39, 2.92, 21.02], [-5.81, 4.24, 21.03], [-0.75, 1.3, 20.88], [-2.46, 1.4, 21.88], [-2.49, 4.32, 22.26], [-1.75, 2.79, 23.14], [-4.09, 1.39, 23.24], [-1.66, 0.12, 23.13], [-4.96, 2.84, 22.4], [-0.0, 2.88, 7.26], [-5.71, -1.38, 7.4], [-0.94, 4.38, 7.4], [-3.32, 5.63, 7.4], [-4.99, 5.76, 8.29], [-4.99, 0.0, 8.64], [-4.22, -1.54, 9.64], [-6.53, -2.88, 9.64], [-4.21, 4.42, 9.64], [-0.0, 2.88, 10.49], [-4.99, -2.88, 11.06], [-0.76, 1.57, 11.89], [-5.97, -1.44, 11.89], [-0.76, 4.19, 11.89], [-4.99, -0.0, 12.71], [-0.0, 2.88, 13.3], [-6.72, -3.01, 14.13], [-6.5, -0.0, 14.13], [-4.23, -1.31, 14.13], [-4.99, 5.76, 14.95], [-4.99, -0.0, 15.54], [-5.74, 4.45, 16.36], [-3.47, 5.76, 16.36], [-5.74, -1.57, 16.36], [-0.0, 2.88, 17.19], [-4.99, 5.76, 17.77], [-6.71, -0.1, 18.67], [-1.53, 2.88, 18.67], [-6.7, -2.76, 18.67], [-4.95, -0.07, 19.41], [-7.48, -1.43, 20.06], [-5.73, -1.3, 20.88], [-0.99, 4.32, 20.91], [-3.27, 5.62, 20.92], [-4.97, -2.84, 21.92], [-4.99, 0.0, 22.21], [-4.26, -1.48, 23.15], [-6.54, -2.9, 23.14], [-4.16, 4.34, 23.24], [-7.48, -1.41, 23.81], [-2.49, 7.2, 7.26], [-0.73, 7.26, 7.4], [-3.43, 0.06, 7.4], [-5.82, 1.32, 7.4], [-0.0, 5.76, 8.29], [-0.0, 0.0, 8.64], [-6.71, 2.78, 9.64], [-1.54, 5.75, 9.64], [-6.7, 0.11, 9.64], [-2.49, -1.44, 10.49], [-0.0, 5.76, 11.06], [-3.25, 5.89, 11.89], [-0.98, 7.2, 11.89], [-3.25, -0.13, 11.89], [-0.0, 8.64, 12.71], [-2.49, 7.2, 13.3], [-1.74, 5.63, 14.13], [-1.51, -0.0, 14.13], [-6.72, 3.01, 14.13], [-0.0, 5.76, 14.95], [-0.0, 8.64, 15.54], [-0.76, 4.45, 16.36], [-5.97, 1.44, 16.36], [-0.76, 7.07, 16.36], [-2.49, 7.2, 17.19], [-0.0, 5.76, 17.77], [-1.77, -0.13, 18.64], [-3.98, -1.48, 18.64], [-1.71, 5.91, 18.65], [-0.07, 0.02, 19.43], [-2.48, 7.19, 20.08], [-0.74, 7.31, 20.92], [-3.46, 0.02, 20.89], [-5.75, 1.5, 21.04], [-0.05, 5.76, 21.92], [-7.46, -4.3, 22.25], [-6.66, 2.88, 23.26], [-1.59, 5.73, 23.17], [-6.65, 0.14, 23.14], [-2.53, -1.39, 23.9], [-3.91, 5.38, 35.93], [-2.66, 3.22, 35.94], [-5.15, 3.23, 34.08], [-3.91, 5.39, 31.93], [-2.66, 3.23, 31.93], [-5.15, 3.24, 29.75], [-3.89, 5.39, 27.38], [-2.67, 3.23, 27.51], [-5.2, 3.31, 25.34], [-3.91, 1.06, 35.93], [-2.66, -1.1, 35.94], [-5.15, -1.09, 34.08], [-3.91, 1.07, 31.93], [-2.66, -1.09, 31.93], [-5.15, -1.1, 29.77], [-3.92, 1.08, 27.48], [-2.66, -1.1, 27.86], [-5.09, -1.07, 25.51], [-0.17, 7.54, 35.93], [-6.4, 1.06, 35.94], [-1.41, 5.39, 34.08], [-0.17, 7.55, 31.93], [-6.4, 1.07, 31.93], [-1.41, 5.4, 29.77], [-0.18, 7.55, 27.35], [-6.38, 1.08, 27.57], [-1.22, 5.22, 25.55], [-0.17, 3.22, 35.93], [-6.4, -3.26, 35.94], [-1.41, 1.07, 34.08], [-0.17, 3.23, 31.93], [-6.4, -3.25, 31.93], [-1.4, 1.07, 29.76], [-0.16, 3.2, 27.81], [-6.4, -3.26, 27.5], [-1.62, 1.08, 25.43]], "relaxed_positions_A": [[-4.99, 2.88, 7.26], [-3.22, 2.94, 7.4], [-5.92, 4.38, 7.4], [-0.83, 1.32, 7.4], [-2.49, 1.44, 8.29], [-2.49, 4.32, 8.64], [-1.73, 2.78, 9.64], [-4.03, 1.43, 9.64], [-1.72, 0.11, 9.64], [-4.99, 2.88, 10.49], [-2.49, 1.44, 11.06], [-5.74, 1.57, 11.89], [-3.47, 2.88, 11.89], [-5.74, 4.19, 11.89], [-2.49, 4.32, 12.71], [-4.99, 2.88, 13.3], [-4.23, 1.31, 14.13], [-4.01, 4.32, 14.13], [-1.74, 3.01, 14.13], [-2.49, 1.44, 14.95], [-2.49, 4.32, 15.54], [-3.25, 0.13, 16.36], [-0.98, 1.44, 16.36], [-3.25, 2.75, 16.36], [-4.99, 2.88, 17.19], [-2.49, 1.44, 17.77], [-4.19, 4.19, 18.58], [-6.52, 2.92, 18.58], [-4.26, 1.54, 18.58], [-2.46, 4.37, 19.44], [-4.99, 2.89, 19.82], [-3.38, 2.95, 20.93], [-5.84, 4.26, 20.94], [-0.77, 1.31, 20.82], [-2.48, 1.43, 21.89], [-2.49, 4.35, 22.24], [-1.76, 2.82, 23.04], [-4.1, 1.43, 23.14], [-1.67, 0.14, 23.1], [-4.99, 2.87, 22.36], [-0.0, 2.88, 7.26], [-5.71, -1.38, 7.4], [-0.94, 4.38, 7.4], [-3.32, 5.63, 7.4], [-4.99, 5.76, 8.29], [-4.99, 0.0, 8.64], [-4.22, -1.54, 9.64], [-6.53, -2.88, 9.64], [-4.21, 4.42, 9.64], [-0.0, 2.88, 10.49], [-4.99, -2.88, 11.06], [-0.76, 1.57, 11.89], [-5.97, -1.44, 11.89], [-0.76, 4.19, 11.89], [-4.99, 0.0, 12.71], [0.0, 2.88, 13.3], [-6.72, -3.01, 14.13], [-6.5, 0.0, 14.13], [-4.23, -1.31, 14.13], [-4.99, 5.76, 14.95], [-4.99, 0.0, 15.54], [-5.74, 4.45, 16.36], [-3.47, 5.76, 16.36], [-5.74, -1.57, 16.36], [0.0, 2.88, 17.19], [-4.99, 5.76, 17.77], [-6.71, -0.11, 18.62], [-1.53, 2.89, 18.62], [-6.71, -2.76, 18.62], [-4.96, -0.05, 19.42], [-7.48, -1.42, 20.06], [-5.73, -1.29, 20.82], [-1.0, 4.35, 20.84], [-3.28, 5.64, 20.87], [-4.98, -2.82, 21.92], [-4.99, 0.01, 22.21], [-4.27, -1.47, 23.12], [-6.56, -2.87, 23.04], [-4.18, 4.37, 23.16], [-7.49, -1.38, 23.8], [-2.49, 7.2, 7.26], [-0.73, 7.26, 7.4], [-3.43, 0.06, 7.4], [-5.82, 1.32, 7.4], [-0.0, 5.76, 8.29], [-0.0, 0.0, 8.64], [-6.71, 2.78, 9.64], [-1.54, 5.75, 9.64], [-6.7, 0.11, 9.64], [-2.49, -1.44, 10.49], [-0.0, 5.76, 11.06], [-3.25, 5.89, 11.89], [-0.98, 7.2, 11.89], [-3.25, -0.13, 11.89], [0.0, 8.64, 12.71], [-2.49, 7.2, 13.3], [-1.74, 5.63, 14.13], [-1.51, 0.0, 14.13], [-6.72, 3.01, 14.13], [0.0, 5.76, 14.95], [0.0, 8.64, 15.54], [-0.76, 4.45, 16.36], [-5.97, 1.44, 16.36], [-0.76, 7.07, 16.36], [-2.49, 7.2, 17.19], [0.0, 5.76, 17.77], [-1.76, -0.13, 18.6], [-3.99, -1.46, 18.59], [-1.73, 5.91, 18.6], [-0.06, 0.02, 19.44], [-2.49, 7.2, 20.08], [-0.74, 7.32, 20.87], [-3.47, 0.04, 20.84], [-5.76, 1.5, 20.95], [-0.05, 5.78, 21.92], [-7.49, -4.28, 22.24], [-6.68, 2.88, 23.17], [-1.6, 5.75, 23.13], [-6.67, 0.15, 23.03], [-2.53, -1.37, 23.91], [-3.86, 5.28, 36.14], [-2.62, 3.12, 36.14], [-5.1, 3.13, 34.29], [-3.86, 5.29, 32.13], [-2.62, 3.13, 32.13], [-5.12, 3.13, 29.9], [-3.85, 5.28, 27.58], [-2.61, 3.12, 27.59], [-5.14, 3.18, 25.43], [-3.86, 0.96, 36.14], [-2.62, -1.2, 36.14], [-5.1, -1.19, 34.29], [-3.86, 0.97, 32.13], [-2.62, -1.19, 32.13], [-5.11, -1.2, 29.94], [-3.86, 0.96, 27.61], [-2.61, -1.19, 27.94], [-5.08, -1.23, 25.59], [-0.12, 7.44, 36.14], [-6.36, 0.96, 36.14], [-1.37, 5.29, 34.29], [-0.12, 7.44, 32.13], [-6.36, 0.97, 32.13], [-1.38, 5.29, 29.94], [-0.14, 7.45, 27.57], [-6.34, 0.96, 27.61], [-1.25, 5.2, 25.6], [-0.12, 3.12, 36.14], [-6.36, -3.36, 36.14], [-1.37, 0.97, 34.29], [-0.12, 3.13, 32.13], [-6.36, -3.35, 32.13], [-1.37, 0.96, 29.93], [-0.12, 3.11, 27.93], [-6.38, -3.35, 27.57], [-1.47, 0.98, 25.54]], "largest_force_eV_per_A": 0.055}, "notes_on_the_results": {"warnings": ["The Fermi level has reached r²SCAN's own conduction band, whose carriers hold it back, so the barriers are less sure. The edges are read just behind the relaxed atoms.", "A negative barrier's size isn't reliable, since the edges were corrected after the charge had settled, and the k-mesh misses the band's extremum. It means that there is little or no barrier, and that the other is about the gap.", "The joined cell has rearranged, moving an atom of Ga in Ga₂O₃ by 1.5 Å, and another search could end elsewhere."]}, "run_times": ["structure search with the learned potential PET-MAD and D3 (156 atoms): 510 s on 16 vCPUs (AMD EPYC).", "r²SCAN+rVV10 potentials and edges of a bulk crystal in our DFT code (10 atoms): 5 s on 16 vCPUs (AMD EPYC).", "HSE06 band edges of a bulk crystal in our DFT code (10 atoms): 7 s on 16 vCPUs (AMD EPYC).", "r²SCAN+rVV10 relaxation of a slab in our DFT code, 2 runs (120 to 156 atoms): 79 to 385 s each on 16 vCPUs (AMD EPYC, Intel Xeon).", "r²SCAN+rVV10 single point of a slab in our DFT code, 2 runs (120 to 156 atoms): 102 to 211 s each on 16 vCPUs (AMD EPYC).", "r²SCAN+rVV10 relaxation of a slab in our DFT code, 3 runs (36 to 156 atoms): 136 to 1,922 s each on 16 vCPUs (AMD EPYC).", "r²SCAN+rVV10 single point of a slab in our DFT code, 3 runs (36 to 156 atoms): 99 to 1,031 s each on 16 vCPUs (AMD EPYC, Intel Xeon)."]}